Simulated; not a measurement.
{"series": "Wet etching by OH⁻, with 3 further water molecules: Si(NH₂)₂ in a ring of NH and SiH₂", "what_changes": "the ring's size", "about": "These values are gathered from the members' own records, and the series may have further members that aren't given here. A pair of members is compared in the methods that have both. The methods disagree on it if two put it in opposite orders, each by more than any stated margin, and it's otherwise too close to tell if one is within that margin. Signs are counted likewise. A percentage is null where the mean size is within the margin. Agreement between methods doesn't show that they're right.", "quantities": [{"quantity": "the free-energy barrier at 25 °C, in kJ/mol, as the largest rise from the separate reactants, their complex or an intermediate", "methods_and_checks": ["Each cluster is a free molecule, whose name gives the bond that breaks after a dash, or as atoms 1 and 2 of its SMILES, and one step's rate isn't a film's etch rate. The functionals' values are def2-TZVPD single points by PySCF 2.15.1, in SMD water unless another continuum is named, on B3LYP-D4's structures, which a learned potential proposed, and with B3LYP-D4's vibrations. Any CCSD(T) is Psi4 1.11's DLPNO, with MP2's correction to the basis limit and ωB97M-V's solvation. The separate reactants are the cluster alone, and the etchant with its waters, each at 1 mol/L but for water, which is pure. Every method's barrier is along the path whose top is the lowest found by ωB97M-V, though it may start from a minimum beside that path, and every method's highest free energy is on that same path, which needn't be the lowest by the other methods. These calculations missed their check against measurements. ωB97M-V's barriers are 13 kJ/mol (17%) off on average for molecules in water, and order 49 of 53 clearly different pairs rightly, but its differences are about as far off as the measured ones are large. Against films' etch rates it's 27 kJ/mol (30%) off for Si, Ge and their compounds, and 44 (54%) too low for metals' oxides. It orders only 24 of 35 clear pairs of films rightly, and wrongly makes nitride faster than silica in dilute HF, and Ge slower than Si in H₂O₂.", "Water's own path also runs in such a bath, so a barrier above water's doesn't mean that this etchant slows the step."], "members": [{"member": "Si(NH₂)₂–NH in the ring Si(NH₂)₂NH(SiH₂NH)", "note": "Associative.", "ωB97M-V": 55.1, "PBE0-D3(BJ)": 57.2, "r²SCAN-D4": 51.4, "LC-ωPBE-D3(BJ)": 61.1, "CCSD(T)": 60.0, "ωB97M-V in C-PCM": 53.0}, {"member": "Si(NH₂)₂–NH in the ring Si(NH₂)₂NH(SiH₂NH)₂", "note": "Associative.", "ωB97M-V": 69.3, "PBE0-D3(BJ)": 64.6, "r²SCAN-D4": 57.7, "LC-ωPBE-D3(BJ)": 66.3, "ωB97M-V in C-PCM": 90.4}, {"member": "Si(NH₂)₂–NH in the ring Si(NH₂)₂NH(SiH₂NH)₃", "note": "Associative.", "ωB97M-V": 73.7, "PBE0-D3(BJ)": 69.0, "r²SCAN-D4": 62.7, "LC-ωPBE-D3(BJ)": 71.5, "ωB97M-V in C-PCM": 83.6}], "agreement": {"margin": 4.0, "all methods": {"on_each_member's_sign": {"agree": 3, "disagree": 0}, "on_each_pair's_order": {"agree": 2, "disagree": 1}}, "PBE0-D3(BJ) against ωB97M-V": {"on_each_member's_sign": {"agree": 3, "disagree": 0}, "on_each_pair's_order": {"agree": 3, "disagree": 0}, "mean_difference": -2.43, "mean_absolute_difference_as_percent_of_the_mean_size": 5.8, "mean_absolute_difference_in_changes_between_members_as_percent_of_their_mean_size": 36.6}, "r²SCAN-D4 against ωB97M-V": {"on_each_member's_sign": {"agree": 3, "disagree": 0}, "on_each_pair's_order": {"agree": 3, "disagree": 0}, "mean_difference": -8.77, "mean_absolute_difference_as_percent_of_the_mean_size": 13.3, "mean_absolute_difference_in_changes_between_members_as_percent_of_their_mean_size": 42.5}, "LC-ωPBE-D3(BJ) against ωB97M-V": {"on_each_member's_sign": {"agree": 3, "disagree": 0}, "on_each_pair's_order": {"agree": 3, "disagree": 0}, "mean_difference": 0.267, "mean_absolute_difference_as_percent_of_the_mean_size": 5.7, "mean_absolute_difference_in_changes_between_members_as_percent_of_their_mean_size": 48.4}, "ωB97M-V in C-PCM against ωB97M-V": {"on_each_member's_sign": {"agree": 3, "disagree": 0}, "on_each_pair's_order": {"agree": 2, "disagree": 1}, "mean_difference": 9.63, "mean_absolute_difference_as_percent_of_the_mean_size": 16.7, "mean_absolute_difference_in_changes_between_members_as_percent_of_their_mean_size": 124.7}}}, {"quantity": "the path's highest free energy above the separate reactants at 25 °C, in kJ/mol", "methods_and_checks": ["Each cluster is a free molecule, whose name gives the bond that breaks after a dash, or as atoms 1 and 2 of its SMILES, and one step's rate isn't a film's etch rate. The functionals' values are def2-TZVPD single points by PySCF 2.15.1, in SMD water unless another continuum is named, on B3LYP-D4's structures, which a learned potential proposed, and with B3LYP-D4's vibrations. Any CCSD(T) is Psi4 1.11's DLPNO, with MP2's correction to the basis limit and ωB97M-V's solvation. The separate reactants are the cluster alone, and the etchant with its waters, each at 1 mol/L but for water, which is pure. Every method's barrier is along the path whose top is the lowest found by ωB97M-V, though it may start from a minimum beside that path, and every method's highest free energy is on that same path, which needn't be the lowest by the other methods. These calculations missed their check against measurements. ωB97M-V's barriers are 13 kJ/mol (17%) off on average for molecules in water, and order 49 of 53 clearly different pairs rightly, but its differences are about as far off as the measured ones are large. Against films' etch rates it's 27 kJ/mol (30%) off for Si, Ge and their compounds, and 44 (54%) too low for metals' oxides. It orders only 24 of 35 clear pairs of films rightly, and wrongly makes nitride faster than silica in dilute HF, and Ge slower than Si in H₂O₂.", "Water's own path also runs in such a bath, so a barrier above water's doesn't mean that this etchant slows the step."], "members": [{"member": "Si(NH₂)₂–NH in the ring Si(NH₂)₂NH(SiH₂NH)", "ωB97M-V": 55.1, "PBE0-D3(BJ)": 57.2, "r²SCAN-D4": 51.4, "LC-ωPBE-D3(BJ)": 61.1, "CCSD(T)": 60.0, "ωB97M-V in C-PCM": 53.0}, {"member": "Si(NH₂)₂–NH in the ring Si(NH₂)₂NH(SiH₂NH)₂", "ωB97M-V": 69.3, "PBE0-D3(BJ)": 64.6, "r²SCAN-D4": 57.7, "LC-ωPBE-D3(BJ)": 66.3, "ωB97M-V in C-PCM": 90.4}, {"member": "Si(NH₂)₂–NH in the ring Si(NH₂)₂NH(SiH₂NH)₃", "ωB97M-V": 73.7, "PBE0-D3(BJ)": 69.0, "r²SCAN-D4": 62.7, "LC-ωPBE-D3(BJ)": 71.5, "ωB97M-V in C-PCM": 83.6}], "agreement": {"margin": 4.0, "all methods": {"on_each_member's_sign": {"agree": 3, "disagree": 0}, "on_each_pair's_order": {"agree": 2, "disagree": 1}}, "PBE0-D3(BJ) against ωB97M-V": {"on_each_member's_sign": {"agree": 3, "disagree": 0}, "on_each_pair's_order": {"agree": 3, "disagree": 0}, "mean_difference": -2.43, "mean_absolute_difference_as_percent_of_the_mean_size": 5.8, "mean_absolute_difference_in_changes_between_members_as_percent_of_their_mean_size": 36.6}, "r²SCAN-D4 against ωB97M-V": {"on_each_member's_sign": {"agree": 3, "disagree": 0}, "on_each_pair's_order": {"agree": 3, "disagree": 0}, "mean_difference": -8.77, "mean_absolute_difference_as_percent_of_the_mean_size": 13.3, "mean_absolute_difference_in_changes_between_members_as_percent_of_their_mean_size": 42.5}, "LC-ωPBE-D3(BJ) against ωB97M-V": {"on_each_member's_sign": {"agree": 3, "disagree": 0}, "on_each_pair's_order": {"agree": 3, "disagree": 0}, "mean_difference": 0.267, "mean_absolute_difference_as_percent_of_the_mean_size": 5.7, "mean_absolute_difference_in_changes_between_members_as_percent_of_their_mean_size": 48.4}, "ωB97M-V in C-PCM against ωB97M-V": {"on_each_member's_sign": {"agree": 3, "disagree": 0}, "on_each_pair's_order": {"agree": 2, "disagree": 1}, "mean_difference": 9.63, "mean_absolute_difference_as_percent_of_the_mean_size": 16.7, "mean_absolute_difference_in_changes_between_members_as_percent_of_their_mean_size": 124.7}}}]}